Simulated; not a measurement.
{"material": "Pm-3n V₃Sn(100) on Pnma Ca₂Ge(001)", "family": "metals on semiconductors and insulators", "design": {"substrate": "Ca2Ge", "film": "V3Sn", "fit": 1}, "method": "One abrupt interface between two stoichiometric slabs in vacuum, at 0 K, with the film strained to the substrate. Indices are on the axes of each space group's standard setting. Each crystal was relaxed beforehand in r²SCAN+rVV10 in VASP. The learned potential PET-MAD ranked its faces and endings, and with D3 chose the arrangement, and but for magnetic metals and some other magnets set the film's thinning and inner displacements and each slab's far face, which DFT holds as they are. r²SCAN+rVV10 in our DFT code (PAW, 480 eV, dipole correction) relaxed up to 6 Å on each side of the interface, and the same atoms of each slab alone, for up to three pairs of endings. The values are those of the pair with the highest work of separation less the cost of its two cuts, which is the potential's less what the bare slabs gain in DFT. Band edges are those of the unstrained bulk crystals in HSE06, plus any spin–orbit shift from r²SCAN in VASP, lined up by the atoms' potentials in each slab's middle, and followed to the interface along any field there.", "check_against_measurements": {"summary": "The barriers were compared with published measurements on 249 pairs, whatever face was measured and with a pair's two barriers related by its measured gap, and were 0.45 eV off for electrons and 0.53 for holes (root mean square), with the largest misses on wide gaps. Their differences between two substrates under one metal beat predicting none, though for electrons only narrowly without the gaps of over 5 eV, but those between two metals on one substrate didn't: they were 0.44 eV off against 0.38, though 70% of those measured at 0.2 eV or more had the right sign. The works were compared with those of 62 pairs, mostly from liquid drops on ceramics or glass and then raised by 28% (the median by which the solid metals' calculated surface energies exceed their liquids' measured surface tensions), and were 0.76 J/m² too high on average, most of all on nitrides, SiC and diamond, and their differences were worse than predicting none (1.04 against 0.54 J/m²). The dipole is unchecked. Where two metals' barriers were calculated to differ by 0.65 eV or more, the measured difference was typically a third of that, so a ranking of metals is the calculation's, and may not hold in real contacts. The 25 electron barriers that were calculated at 0.6 eV or less, with 1.5 eV or more for holes, were 0.5 eV too low on average. About a fifth of the library was added after this comparison: most of its magnets, ordered alloys and semimetals, every crystal of over 24 atoms, and those with Pr, Nd or a noble gas. Eleven electron barriers with those metals, seven of them Cr's, were then 0.77 eV off, or 0.43 without Cr on BN, which was 2.2 eV too low. Three more were stopped unfinished.", "properties": {"electron barrier": {"bar": "missed, with an error in a change of substrate of 0.63 eV, against a bar of 0.40 and 1.31 for predicting no change", "least_change_taken_as_resolved": "0.65 eV"}, "hole barrier": {"bar": "missed, with an error in a change of substrate of 0.80 eV, against a bar of 0.40 and 1.71 for predicting no change", "least_change_taken_as_resolved": "0.8 eV"}}, "failed": {"a barrier's change between two metals on one substrate": "an error of 0.44 eV, against a bar of 0.40 and 0.38 for predicting no change", "work of separation": "an error in a change of 1.04 J/m², against a bar of 0.45 and 0.54 for predicting no change"}}, "known_limit": "Against measurements of liquid metals on crystals with a gap, this method's works of separation did worse than predicting no change. They are those of ideal, clean faces, and can be many times the measured ones, above all on diamond, SiC and nitrides.", "warnings": ["Nothing tests how far the two crystals would react in time, or whether this interface could be grown. Other faces, endings or oxygen contents can give very different values."], "caution": "Some of these results are doubtful; see the notes after them.", "substrate": {"formula": "Ca2Ge", "space_group": "Pnma", "lattice_lengths_A": [7.615, 4.823, 8.999], "face": "(001)", "cells_in_the_ending": 1, "outer_planes_before_relaxing": "Ca, CaGe at 0.8 Å, CaGe at 2.4 Å", "on_the_relaxed_bare_face": "each element's outermost atom lies at a depth of 0.0 Å for Ca and 0.7 Å for Ge", "hse06_gap_eV": 0.69, "r2scan_rvv10_gap_without_spin_orbit_coupling_eV": 0.56, "spin_orbit_coupling_included": true, "bare_ionisation_energy_eV": 2.73, "bare_electron_affinity_eV": 2.03}, "film": {"formula": "V3Sn", "space_group": "Pm-3n", "lattice_lengths_A": [4.928, 4.928, 4.928], "face": "(100)", "cells_in_the_ending": 1, "outer_planes_before_relaxing": "V, V₂Sn at 1.2 Å, V at 2.5 Å", "on_the_relaxed_bare_face": "each element's outermost atom lies at a depth of 0.0 Å for V and 0.9 Å for Sn", "note": "The lattice lengths are the unstrained crystal's, and the bare levels the strained film's.", "bare_work_function_eV": 3.69}, "fit": "3 cells of V₃Sn(100) on 2 of Ca₂Ge(001), with [010] along [010], in 73.5 Å² and 120 atoms; the film is strained by +3.0% and −2.1% in the plane and +0.0% along its normal", "values": {"electron_barrier_eV": 0.73, "hole_barrier_eV": -0.04, "work_of_separation_J_per_m2": 1.87, "shortest_distance_across_A": 2.42, "interface_dipole_eV": 0.93}, "standard_errors": {"work_of_separation_J_per_m2": 0.09, "electron_barrier_eV": 0.23, "hole_barrier_eV": 0.23, "interface_dipole_eV": 0.56, "shortest_distance_across_A": 0.08}, "definitions": {"electron_barrier_eV": "The substrate's conduction edge less the Fermi level.", "hole_barrier_eV": "The Fermi level less the substrate's valence edge.", "work_of_separation_J_per_m2": "The energy to part the interface into two relaxed slabs, with the film still strained.", "shortest_distance_across_A": "The shortest distance between an atom of the substrate and one of the film.", "interface_dipole_eV": "How far joining raises the film's levels against the substrate's, from where a common vacuum level puts them.", "standard_errors": "Rough allowances for tied endings, a field in a slab, charge in r²SCAN's bands or a semimetal's gap on the k-mesh. They aren't statistical, and leave out the method's own error."}, "search": ["the learned potential PET-MAD, with D3's dispersion, relaxed 32 placings of 2 pairs of endings, and has a work of separation of 2.00 J/m² for this one", "Ca₂Ge ends, before relaxing and in one cell of its face, in Ca, CaGe at 0.8 Å, CaGe at 2.4 Å", "V₃Sn ends, before relaxing and in one cell of its face, in V, V₂Sn at 1.2 Å, V at 2.5 Å"], "other_endings": ["in the same DFT with V₃Sn ending in V₂Sn, V at 1.2 Å, V₂Sn at 2.5 Å, which ranks 0.11 J/m² behind: electron barrier 0.52 eV, hole barrier 0.17 eV, dipole +1.98 eV and work of separation 1.68 J/m², with a bare work function of 4.53 eV for V₃Sn and V–Ge nearest across (its joined cell's furthest atom, of Ca, moved 0.61 Å)", "another pair of endings ties with the first, in this ranking or in the potential's alone, so its values could have come first"], "bonding": "shortest distance across 2.42 Å (V–Ge, the film's atom first); contacts within 1.17 times their covalent radii and 0.7 Å of both atoms' shortest: V–Ge 4.1 per nm² at 2.42–2.86 Å, V–Ca 16.3 per nm² at 3.03–3.73 Å, Sn–Ca 2.7 per nm² at 3.12–3.14 Å", "structure": {"cell_A": [[4.823, 0.0, 0.0], [0.0, 15.231, 0.0], [0.0, 0.0, 48.0]], "symbols": "Ca Ge Ca Ca Ge Ca Ca Ge Ca Ca Ge Ca Ca Ge Ca Ca Ge Ca Ca Ge Ca Ca Ge Ca Ca Ge Ca Ca Ge Ca Ca Ge Ca Ca Ge Ca Ca Ge Ca Ca Ge Ca Ca Ge Ca Ca Ge Ca Ca Ge Ca Ca Ge Ca Ca Ge Ca Ca Ge Ca V V Sn V V V Sn V V V Sn V V V Sn V V V Sn V V V Sn V V V Sn V V V Sn V V V Sn V V V Sn V V V Sn V V V Sn V V V Sn V V V Sn V V V Sn V", "substrate_atoms": 60, "positions_from_the_learned_potential_A": [[3.62, 3.53, 7.14], [1.2, 1.95, 7.8], [1.2, 6.62, 7.8], [3.61, 1.08, 9.31], [3.61, 5.69, 9.43], [1.2, 3.7, 10.19], [1.21, 7.52, 11.47], [3.62, 1.93, 12.15], [3.62, 4.98, 12.39], [1.21, 2.63, 13.77], [1.21, 5.68, 14.01], [3.62, 0.14, 14.69], [3.62, 3.95, 15.98], [1.21, 1.88, 16.65], [1.21, 6.44, 16.89], [3.62, 1.17, 18.27], [3.62, 5.74, 18.51], [1.21, 3.67, 19.18], [1.21, 7.47, 20.47], [3.62, 1.93, 21.15], [3.62, 4.98, 21.39], [1.21, 2.63, 22.77], [1.21, 5.68, 23.01], [3.62, 0.13, 23.75], [3.62, 3.77, 24.95], [1.2, 1.82, 25.64], [1.21, 6.61, 25.9], [3.62, 0.96, 27.77], [3.62, 5.56, 27.33], [1.21, 3.91, 27.76], [3.62, 11.15, 7.14], [1.2, 9.57, 7.8], [1.2, 14.23, 7.8], [3.61, 8.7, 9.31], [3.61, 13.31, 9.43], [1.2, 11.32, 10.19], [1.21, 15.13, 11.47], [3.62, 9.55, 12.15], [3.62, 12.6, 12.39], [1.21, 10.25, 13.77], [1.21, 13.3, 14.01], [3.62, 7.76, 14.69], [3.62, 11.56, 15.98], [1.21, 9.49, 16.65], [1.21, 14.06, 16.89], [3.62, 8.79, 18.27], [3.62, 13.35, 18.51], [1.21, 11.28, 19.18], [1.21, 15.09, 20.47], [3.62, 9.55, 21.15], [3.62, 12.6, 21.39], [1.21, 10.25, 22.77], [1.21, 13.3, 23.01], [3.62, 7.73, 23.68], [3.62, 11.46, 24.84], [1.2, 9.51, 25.65], [1.21, 14.14, 25.85], [3.62, 8.87, 27.58], [3.62, 13.21, 27.15], [1.21, 11.44, 27.95], [0.21, 0.04, 40.39], [2.18, 0.05, 40.4], [1.2, 12.74, 40.86], [3.61, 12.75, 39.34], [1.19, 13.95, 38.19], [1.19, 11.53, 38.18], [3.6, 0.05, 38.11], [3.61, 12.74, 37.01], [0.02, 0.05, 35.7], [2.37, 0.05, 35.7], [1.2, 12.75, 35.7], [3.61, 12.73, 34.44], [1.19, 13.99, 33.25], [1.2, 11.48, 33.24], [3.61, 0.04, 33.32], [3.61, 12.73, 32.04], [4.73, 15.21, 30.9], [2.5, 15.21, 30.9], [1.2, 12.74, 30.74], [3.61, 13.23, 29.56], [0.21, 10.2, 40.39], [2.18, 10.2, 40.4], [1.2, 7.66, 40.86], [3.61, 7.67, 39.34], [1.19, 8.87, 38.19], [1.19, 6.46, 38.18], [3.6, 10.2, 38.11], [3.61, 7.66, 37.01], [0.02, 10.21, 35.7], [2.37, 10.21, 35.7], [1.2, 7.67, 35.7], [3.61, 7.67, 34.39], [1.19, 8.89, 33.14], [1.19, 6.44, 33.2], [3.61, 10.2, 33.31], [3.61, 7.71, 31.96], [4.79, 10.23, 30.91], [2.42, 10.23, 30.91], [1.2, 7.69, 30.47], [3.61, 6.58, 29.56], [0.21, 5.12, 40.39], [2.18, 5.13, 40.4], [1.2, 2.58, 40.86], [3.61, 2.59, 39.34], [1.19, 3.8, 38.19], [1.19, 1.38, 38.18], [3.6, 5.13, 38.11], [3.61, 2.59, 37.01], [0.02, 5.13, 35.7], [2.37, 5.13, 35.7], [1.2, 2.59, 35.7], [3.61, 2.57, 34.4], [1.19, 3.8, 33.2], [1.19, 1.35, 33.19], [3.6, 5.12, 33.36], [3.61, 2.55, 31.98], [4.8, 5.11, 31.02], [2.42, 5.11, 31.0], [1.2, 2.51, 30.54], [3.62, 3.74, 29.58]], "relaxed_positions_A": [[3.62, 3.53, 7.14], [1.2, 1.95, 7.8], [1.2, 6.62, 7.8], [3.61, 1.08, 9.31], [3.61, 5.69, 9.43], [1.2, 3.7, 10.19], [1.21, 7.52, 11.47], [3.62, 1.93, 12.15], [3.62, 4.98, 12.39], [1.21, 2.63, 13.77], [1.21, 5.68, 14.01], [3.62, 0.14, 14.69], [3.62, 3.95, 15.98], [1.21, 1.88, 16.65], [1.21, 6.44, 16.89], [3.62, 1.17, 18.27], [3.62, 5.74, 18.51], [1.21, 3.67, 19.18], [1.21, 7.47, 20.47], [3.62, 1.93, 21.15], [3.62, 4.98, 21.39], [1.21, 2.63, 22.77], [1.21, 5.68, 23.01], [3.62, 0.14, 23.74], [3.62, 3.78, 24.96], [1.2, 1.83, 25.63], [1.21, 6.6, 25.91], [3.62, 0.99, 27.73], [3.62, 5.54, 27.41], [1.2, 3.88, 27.79], [3.62, 11.15, 7.14], [1.2, 9.57, 7.8], [1.2, 14.23, 7.8], [3.61, 8.7, 9.31], [3.61, 13.31, 9.43], [1.2, 11.32, 10.19], [1.21, 15.13, 11.47], [3.62, 9.55, 12.15], [3.62, 12.6, 12.39], [1.21, 10.25, 13.77], [1.21, 13.3, 14.01], [3.62, 7.76, 14.69], [3.62, 11.56, 15.98], [1.21, 9.49, 16.65], [1.21, 14.06, 16.89], [3.62, 8.79, 18.27], [3.62, 13.35, 18.51], [1.21, 11.28, 19.18], [1.21, 15.09, 20.47], [3.62, 9.55, 21.15], [3.62, 12.6, 21.39], [1.21, 10.25, 22.77], [1.21, 13.3, 23.01], [3.62, 7.76, 23.65], [3.62, 11.5, 24.83], [1.21, 9.5, 25.63], [1.21, 14.17, 25.85], [3.62, 8.87, 27.58], [3.62, 13.22, 27.19], [1.21, 11.46, 27.91], [0.21, 0.01, 40.45], [2.18, 0.01, 40.45], [1.19, 12.7, 40.91], [3.61, 12.71, 39.4], [1.19, 13.92, 38.24], [1.19, 11.5, 38.24], [3.6, 0.02, 38.17], [3.61, 12.71, 37.07], [0.02, 0.02, 35.76], [2.37, 0.02, 35.76], [1.2, 12.71, 35.76], [3.61, 12.69, 34.49], [1.2, 13.94, 33.25], [1.2, 11.45, 33.29], [3.61, -0.01, 33.34], [3.61, 12.66, 32.1], [4.76, 15.13, 30.91], [2.47, 15.13, 30.91], [1.2, 12.66, 30.79], [3.61, 13.17, 29.61], [0.21, 10.16, 40.45], [2.18, 10.17, 40.45], [1.19, 7.63, 40.91], [3.61, 7.63, 39.4], [1.19, 8.84, 38.24], [1.19, 6.42, 38.24], [3.6, 10.17, 38.17], [3.61, 7.63, 37.07], [0.02, 10.17, 35.76], [2.37, 10.17, 35.76], [1.2, 7.63, 35.76], [3.61, 7.62, 34.44], [1.2, 8.81, 33.2], [1.2, 6.41, 33.26], [3.61, 10.15, 33.36], [3.61, 7.67, 32.02], [4.7, 10.17, 30.9], [2.52, 10.17, 30.9], [1.2, 7.65, 30.55], [3.61, 6.59, 29.62], [0.21, 5.09, 40.45], [2.18, 5.09, 40.45], [1.19, 2.55, 40.91], [3.61, 2.56, 39.4], [1.19, 3.76, 38.24], [1.19, 1.35, 38.24], [3.6, 5.09, 38.17], [3.61, 2.55, 37.07], [0.02, 5.1, 35.76], [2.37, 5.1, 35.76], [1.2, 2.56, 35.76], [3.61, 2.53, 34.44], [1.2, 3.74, 33.26], [1.2, 1.34, 33.26], [3.61, 5.08, 33.4], [3.61, 2.51, 32.04], [4.82, 5.08, 31.04], [2.4, 5.08, 31.03], [1.2, 2.47, 30.6], [3.61, 3.74, 29.63]], "largest_force_eV_per_A": 0.076}, "notes_on_the_results": {"warnings": ["The Fermi level has reached r²SCAN's own valence band, whose carriers hold it back, so the barriers are less sure. The edges are read just behind the relaxed atoms.", "A negative barrier's size isn't reliable, since the edges were corrected after the charge had settled, and the k-mesh misses the band's extremum. It means that there is little or no barrier, and that the other is about the gap."]}, "run_times": ["structure search with the learned potential PET-MAD and D3 (120 atoms): 249 s on 16 vCPUs (AMD EPYC).", "r²SCAN+rVV10 potentials and edges of a bulk crystal in our DFT code (12 atoms): 6 s on 16 vCPUs (AMD EPYC).", "HSE06 band edges of a bulk crystal in our DFT code (12 atoms): 10 s on 16 vCPUs (AMD EPYC).", "r²SCAN+rVV10 relaxation of a slab in our DFT code, 6 runs (60 to 120 atoms): 92 to 1,452 s each on 16 vCPUs (AMD EPYC, Intel Xeon).", "r²SCAN+rVV10 single point of a slab in our DFT code, 5 runs (60 to 120 atoms): 63 to 673 s each on 16 vCPUs (AMD EPYC, Intel Xeon)."]}